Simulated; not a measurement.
{"material": "amorphous Si₅₃Sr₄₀Sc₇ oxide", "family": "silicate, aluminate and oxynitride glasses", "design": {"Al": 0, "Mg": 0, "Sr": 40, "La": 0, "Y": 0, "Sc": 7, "Ta": 0, "Ti": 0, "nitrogen": 0}, "nominal_atomic_percent": {"Si": 20.66, "Sr": 15.6, "Sc": 2.73, "O": 61.01}, "method": "One small cell of this glass, which a learned potential quenched from the melt. r²SCAN in the DFT code relaxed the atoms without spin, in a cell whose volume the potential had set, and HSE06 was run on the result. A gap lies between a cell's highest filled and lowest empty levels at Γ, so tail and defect states count. The formation energy is from the elements' crystals and O₂ and N₂ molecules, with no correction. The quench is many orders of magnitude faster than any real melt's, and the glass has no hydrogen or pores, so a deposited film may be denser or lighter. This composition may crystallise or unmix when it is really melted.", "check_against_measurements": "None of these values has been checked against measurements.", "atoms_in_the_cell": {"O": 50, "Sc": 2, "Si": 17, "Sr": 13}, "shows_crystalline_order": false, "formation_energy_ev_per_atom": -3.17, "r2scan_gap_ev": 4.665, "hse06_gap_ev": 5.724, "relaxation": {"converged": true, "steps": 12, "energy_change_ev": -0.122, "largest_force_left_ev_per_angstrom": 0.063}, "structure_from_the_learned_potential": {"cubic_cell_side_angstrom": 10.712, "positions_angstrom": {"O": [[7.305, 4.65, 0.128], [10.33, 9.651, 3.198], [1.752, 6.268, 1.509], [6.534, 1.577, 6.853], [7.85, 2.133, 10.557], [0.579, 9.379, 0.827], [9.598, 5.323, 9.466], [0.168, 0.841, 9.919], [6.488, 0.36, 1.213], [9.908, 3.294, 4.444], [0.373, 0.02, 6.773], [3.544, 3.297, 7.552], [7.737, 3.844, 5.966], [7.63, 9.879, 3.234], [2.16, 5.48, 7.102], [7.058, 3.627, 8.468], [0.319, 6.261, 5.34], [7.107, 10.521, 9.347], [4.273, 5.597, 0.954], [4.562, 4.913, 4.335], [2.71, 4.022, 2.516], [4.798, 8.392, 8.295], [8.918, 10.579, 0.614], [2.798, 7.671, 9.665], [8.325, 5.416, 4.001], [2.657, 10.002, 8.101], [6.299, 8.363, 1.371], [2.27, 4.235, 10.54], [2.553, 10.084, 5.522], [5.271, 2.832, 10.234], [2.308, 9.205, 2.843], [3.954, 10.022, 10.31], [8.849, 6.542, 0.992], [9.062, 0.621, 4.815], [4.3, 2.298, 3.659], [9.06, 2.097, 7.414], [1.221, 0.858, 2.227], [7.203, 8.025, 7.49], [5.275, 6.706, 6.254], [4.871, 7.402, 3.66], [2.419, 3.694, 5.077], [4.993, 10.147, 2.973], [0.927, 3.063, 7.079], [1.32, 8.118, 6.955], [9.802, 4.017, 1.082], [8.912, 8.721, 5.291], [9.823, 9.033, 9.404], [2.91, 7.022, 5.151], [7.516, 2.91, 3.386], [5.356, 9.358, 5.854]], "Sc": [[3.812, 9.193, 4.354], [10.432, 1.842, 5.968]], "Si": [[2.292, 3.823, 6.711], [6.369, 9.732, 2.191], [8.338, 3.836, 4.4], [0.985, 9.99, 2.347], [3.54, 3.665, 3.9], [1.604, 6.722, 6.135], [9.025, 9.825, 4.162], [8.945, 5.11, 0.23], [6.784, 3.293, 10.057], [7.585, 2.741, 7.188], [5.702, 8.206, 6.928], [4.434, 6.447, 4.865], [2.751, 5.02, 1.171], [3.498, 9.015, 9.126], [1.654, 9.761, 6.8], [10.31, 10.183, 10.445], [7.547, 0.53, 10.687]], "Sr": [[3.708, 8.003, 1.291], [4.034, 5.164, 9.105], [3.645, 1.28, 1.492], [8.738, 6.534, 6.183], [8.644, 10.191, 7.349], [10.701, 5.477, 3.062], [6.263, 1.135, 4.495], [0.529, 7.114, 10.188], [6.55, 5.937, 2.283], [9.602, 1.878, 2.261], [4.637, 1.195, 8.349], [7.572, 8.079, 9.969], [0.228, 3.123, 9.456]]}}, "structure_relaxed_by_dft": {"cubic_cell_side_angstrom": 10.712, "positions_angstrom": {"O": [[7.346, 4.702, 0.072], [10.322, 9.359, 3.256], [1.76, 6.302, 1.491], [6.548, 1.609, 6.806], [7.845, 2.147, 10.63], [0.582, 9.417, 0.862], [9.614, 5.446, 9.429], [0.18, 0.97, 10.146], [6.469, 0.342, 1.236], [9.899, 3.288, 4.405], [0.362, 10.685, 6.734], [3.519, 3.261, 7.534], [7.764, 3.85, 5.926], [7.629, 9.797, 3.227], [2.135, 5.44, 7.106], [7.324, 3.601, 8.453], [0.286, 6.251, 5.362], [7.078, 10.59, 9.353], [4.275, 5.582, 0.955], [4.547, 4.896, 4.34], [2.692, 4.038, 2.495], [4.791, 8.522, 8.28], [8.881, 10.559, 0.63], [2.867, 7.652, 9.695], [8.32, 5.447, 3.986], [2.553, 9.989, 8.196], [6.289, 8.337, 1.351], [2.241, 4.282, 10.527], [2.612, 10.02, 5.595], [5.334, 2.958, 10.032], [2.341, 9.26, 2.844], [3.93, 10.035, 10.358], [8.866, 6.599, 0.991], [9.121, 0.573, 4.698], [4.261, 2.293, 3.63], [9.105, 2.013, 7.286], [1.047, 0.805, 2.453], [7.181, 7.973, 7.553], [5.248, 6.681, 6.296], [4.868, 7.386, 3.701], [2.405, 3.679, 5.058], [5.0, 10.11, 2.986], [0.906, 3.027, 7.025], [1.306, 8.08, 6.978], [9.843, 4.106, 1.012], [8.817, 8.705, 5.348], [9.886, 9.153, 9.396], [2.892, 7.004, 5.167], [7.499, 2.983, 3.343], [5.404, 9.311, 5.829]], "Sc": [[3.843, 9.155, 4.388], [10.479, 1.795, 5.847]], "Si": [[2.274, 3.792, 6.686], [6.372, 9.697, 2.193], [8.359, 3.867, 4.364], [0.917, 9.92, 2.438], [3.513, 3.668, 3.87], [1.58, 6.693, 6.146], [9.015, 9.742, 4.168], [8.983, 5.199, 0.189], [6.876, 3.326, 10.003], [7.656, 2.724, 7.119], [5.698, 8.196, 6.951], [4.417, 6.42, 4.899], [2.742, 5.042, 1.159], [3.489, 9.036, 9.168], [1.648, 9.724, 6.835], [10.323, 10.258, 10.504], [7.522, 0.544, 0.005]], "Sr": [[3.712, 7.973, 1.308], [4.045, 5.079, 9.106], [3.447, 1.052, 1.626], [8.693, 6.489, 6.212], [8.647, 10.189, 7.344], [10.639, 5.698, 3.015], [6.279, 1.19, 4.424], [0.58, 7.18, 10.143], [6.522, 5.875, 2.287], [9.593, 1.979, 2.175], [4.69, 1.175, 8.35], [7.642, 8.135, 10.007], [0.227, 3.192, 9.403]]}}, "run_times": ["a learned potential's quench at 7 K/ps in LAMMPS, 4 melts to a run, 4 runs (398 to 400 atoms): 2,780 to 4,301 s each on 4 vCPUs (AMD EPYC).", "a learned potential's quench of 6 small cells in LAMMPS (82 atoms): 160 s on 4 vCPUs (AMD EPYC).", "r²SCAN relaxation, 6 runs (77 to 82 atoms): 21 to 58 s each on 16 vCPUs (AMD EPYC).", "r²SCAN single point, 6 runs (77 to 82 atoms): 6 to 9 s each on 16 vCPUs (AMD EPYC).", "HSE06 single point, 6 runs (77 to 82 atoms): 14 to 38 s each on 16 vCPUs (AMD EPYC, Intel Xeon)."]}